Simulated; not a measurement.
{"series": "Interstitials at the prismatic stacking fault on (1 1 -2 0), with a shift of 1/2[1 -1 0 1] in wurtzite GaN", "what_changes": "the guest", "about": "These values are gathered from the members' own records, and the series may have further members that aren't given here. A pair of members is compared in the methods that have both. The methods disagree on it if two put it in opposite orders, each by more than any stated margin, and it's otherwise too close to tell if one is within that margin. Signs are counted likewise. A percentage is null where the mean size is within the margin. Agreement between methods doesn't show that they're right.", "quantities": [{"quantity": "the segregation energy on the lowest site found in the fault's own layers, in eV", "methods_and_checks": ["Each energy is against a site far from the fault, and is negative where the fault binds the guest. r²SCAN relaxed a member in the DFT code, with plane waves and PAW, and any other functional is a single point on that structure, scaled to its own volume but for HSE06 and TASK. No segregation energy has been checked against a measurement."], "members": [{"member": "interstitial H, at a charge of +1", "r2SCAN": -1.08, "HSE06": -1.063, "PBEsol": -1.053}, {"member": "interstitial Li, at a charge of +1", "r2SCAN": -0.911, "HSE06": -0.87, "PBEsol": -0.882}, {"member": "interstitial Na, at a charge of +1", "r2SCAN": -2.578, "HSE06": -2.587, "PBEsol": -2.524}, {"member": "interstitial Cu, at a charge of +1", "r2SCAN": -2.462, "HSE06": -2.427, "PBEsol": -2.298}], "agreement": {"margin": 0.01, "all methods": {"on_each_member's_sign": {"agree": 4, "disagree": 0}, "on_each_pair's_order": {"agree": 6, "disagree": 0}}, "HSE06 against r2SCAN": {"on_each_member's_sign": {"agree": 4, "disagree": 0}, "on_each_pair's_order": {"agree": 6, "disagree": 0}, "mean_difference": 0.021, "mean_absolute_difference_as_percent_of_the_mean_size": 1.5, "mean_absolute_difference_in_changes_between_members_as_percent_of_their_mean_size": 2.6}, "PBEsol against r2SCAN": {"on_each_member's_sign": {"agree": 4, "disagree": 0}, "on_each_pair's_order": {"agree": 6, "disagree": 0}, "mean_difference": 0.0685, "mean_absolute_difference_as_percent_of_the_mean_size": 3.9, "mean_absolute_difference_in_changes_between_members_as_percent_of_their_mean_size": 6.8}}}]}